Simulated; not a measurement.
{"series": "Wet etching by F⁻, with 3 further water molecules: MF–H with two M′H₃ groups", "what_changes": "the elements M and M′", "about": "These values are gathered from the members' own records, and the series may have further members that aren't given here. A pair of members is compared in the methods that have both. The methods disagree on it if two put it in opposite orders, each by more than any stated margin, and it's otherwise too close to tell if one is within that margin. Signs are counted likewise. A percentage is null where the mean size is within the margin. Agreement between methods doesn't show that they're right.", "quantities": [{"quantity": "the free-energy barrier at 25 °C, in kJ/mol, as the largest rise from the separate reactants, their complex or an intermediate", "methods_and_checks": ["Each cluster is a free molecule, whose name gives the bond that breaks after a dash, or as atoms 1 and 2 of its SMILES, and one step's rate isn't a film's etch rate. The functionals' values are def2-TZVPD single points by PySCF 2.15.1, in SMD water unless another continuum is named, on B3LYP-D4's structures, which a learned potential proposed, and with B3LYP-D4's vibrations. Any CCSD(T) is Psi4 1.11's DLPNO, with MP2's correction to the basis limit and ωB97M-V's solvation. The separate reactants are the cluster alone, and the etchant with its waters, each at 1 mol/L but for water, which is pure. Every method's barrier is along the path whose top is the lowest found by ωB97M-V, though it may start from a minimum beside that path, and every method's highest free energy is on that same path, which needn't be the lowest by the other methods. These calculations missed their check against measurements. ωB97M-V's barriers are 13 kJ/mol (17%) off on average for molecules in water, and order 49 of 53 clearly different pairs rightly, but its differences are about as far off as the measured ones are large. Against films' etch rates it's 27 kJ/mol (30%) off for Si, Ge and their compounds, and 44 (54%) too low for metals' oxides. It orders only 24 of 35 clear pairs of films rightly, and wrongly makes nitride faster than silica in dilute HF, and Ge slower than Si in H₂O₂."], "members": [{"member": "Si(GeH₃)₂F–H", "note": "Associative.", "ωB97M-V": 97.6, "PBE0-D3(BJ)": 91.0, "r²SCAN-D4": 76.1, "LC-ωPBE-D3(BJ)": 104.7, "ωB97M-V in C-PCM": 98.3}, {"member": "Ge(GeH₃)₂F–H", "note": "Associative. Its record lists a doubt.", "ωB97M-V": 159.4, "PBE0-D3(BJ)": 150.8, "r²SCAN-D4": 135.0, "LC-ωPBE-D3(BJ)": 167.6, "ωB97M-V in C-PCM": 156.5}], "agreement": {"margin": 4.0, "all methods": {"on_each_member's_sign": {"agree": 2, "disagree": 0}, "on_each_pair's_order": {"agree": 1, "disagree": 0}}, "PBE0-D3(BJ) against ωB97M-V": {"on_each_member's_sign": {"agree": 2, "disagree": 0}, "on_each_pair's_order": {"agree": 1, "disagree": 0}, "mean_difference": -7.6, "mean_absolute_difference_as_percent_of_the_mean_size": 5.9, "mean_absolute_difference_in_changes_between_members_as_percent_of_their_mean_size": 3.2}, "r²SCAN-D4 against ωB97M-V": {"on_each_member's_sign": {"agree": 2, "disagree": 0}, "on_each_pair's_order": {"agree": 1, "disagree": 0}, "mean_difference": -23.0, "mean_absolute_difference_as_percent_of_the_mean_size": 17.9, "mean_absolute_difference_in_changes_between_members_as_percent_of_their_mean_size": 4.7}, "LC-ωPBE-D3(BJ) against ωB97M-V": {"on_each_member's_sign": {"agree": 2, "disagree": 0}, "on_each_pair's_order": {"agree": 1, "disagree": 0}, "mean_difference": 7.65, "mean_absolute_difference_as_percent_of_the_mean_size": 6.0, "mean_absolute_difference_in_changes_between_members_as_percent_of_their_mean_size": 1.8}, "ωB97M-V in C-PCM against ωB97M-V": {"on_each_member's_sign": {"agree": 2, "disagree": 0}, "on_each_pair's_order": {"agree": 1, "disagree": 0}, "mean_difference": -1.1, "mean_absolute_difference_as_percent_of_the_mean_size": 1.4, "mean_absolute_difference_in_changes_between_members_as_percent_of_their_mean_size": 5.8}}}, {"quantity": "the path's highest free energy above the separate reactants at 25 °C, in kJ/mol", "methods_and_checks": ["Each cluster is a free molecule, whose name gives the bond that breaks after a dash, or as atoms 1 and 2 of its SMILES, and one step's rate isn't a film's etch rate. The functionals' values are def2-TZVPD single points by PySCF 2.15.1, in SMD water unless another continuum is named, on B3LYP-D4's structures, which a learned potential proposed, and with B3LYP-D4's vibrations. Any CCSD(T) is Psi4 1.11's DLPNO, with MP2's correction to the basis limit and ωB97M-V's solvation. The separate reactants are the cluster alone, and the etchant with its waters, each at 1 mol/L but for water, which is pure. Every method's barrier is along the path whose top is the lowest found by ωB97M-V, though it may start from a minimum beside that path, and every method's highest free energy is on that same path, which needn't be the lowest by the other methods. These calculations missed their check against measurements. ωB97M-V's barriers are 13 kJ/mol (17%) off on average for molecules in water, and order 49 of 53 clearly different pairs rightly, but its differences are about as far off as the measured ones are large. Against films' etch rates it's 27 kJ/mol (30%) off for Si, Ge and their compounds, and 44 (54%) too low for metals' oxides. It orders only 24 of 35 clear pairs of films rightly, and wrongly makes nitride faster than silica in dilute HF, and Ge slower than Si in H₂O₂."], "members": [{"member": "Si(GeH₃)₂F–H", "ωB97M-V": 97.6, "PBE0-D3(BJ)": 91.0, "r²SCAN-D4": 76.1, "LC-ωPBE-D3(BJ)": 104.7, "ωB97M-V in C-PCM": 93.9}, {"member": "Ge(GeH₃)₂F–H", "ωB97M-V": 159.4, "PBE0-D3(BJ)": 150.8, "r²SCAN-D4": 135.0, "LC-ωPBE-D3(BJ)": 167.6, "ωB97M-V in C-PCM": 156.5}], "agreement": {"margin": 4.0, "all methods": {"on_each_member's_sign": {"agree": 2, "disagree": 0}, "on_each_pair's_order": {"agree": 1, "disagree": 0}}, "PBE0-D3(BJ) against ωB97M-V": {"on_each_member's_sign": {"agree": 2, "disagree": 0}, "on_each_pair's_order": {"agree": 1, "disagree": 0}, "mean_difference": -7.6, "mean_absolute_difference_as_percent_of_the_mean_size": 5.9, "mean_absolute_difference_in_changes_between_members_as_percent_of_their_mean_size": 3.2}, "r²SCAN-D4 against ωB97M-V": {"on_each_member's_sign": {"agree": 2, "disagree": 0}, "on_each_pair's_order": {"agree": 1, "disagree": 0}, "mean_difference": -23.0, "mean_absolute_difference_as_percent_of_the_mean_size": 17.9, "mean_absolute_difference_in_changes_between_members_as_percent_of_their_mean_size": 4.7}, "LC-ωPBE-D3(BJ) against ωB97M-V": {"on_each_member's_sign": {"agree": 2, "disagree": 0}, "on_each_pair's_order": {"agree": 1, "disagree": 0}, "mean_difference": 7.65, "mean_absolute_difference_as_percent_of_the_mean_size": 6.0, "mean_absolute_difference_in_changes_between_members_as_percent_of_their_mean_size": 1.8}, "ωB97M-V in C-PCM against ωB97M-V": {"on_each_member's_sign": {"agree": 2, "disagree": 0}, "on_each_pair's_order": {"agree": 1, "disagree": 0}, "mean_difference": -3.3, "mean_absolute_difference_as_percent_of_the_mean_size": 2.6, "mean_absolute_difference_in_changes_between_members_as_percent_of_their_mean_size": 1.3}}}]}